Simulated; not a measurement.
{"series": "Adsorption of compounds of Zr on chlorinated monoclinic HfO₂(-111), with 2.3 terminal Cl and 6.9 bridging Cl per nm²", "what_changes": "the ligands", "about": "These values are gathered from the members' own records, and the series may have further members that aren't given here. A pair of members is compared in the methods that have both. The methods disagree on it if two put it in opposite orders, each by more than any stated margin, and it's otherwise too close to tell if one is within that margin. Signs are counted likewise. A percentage is null where the mean size is within the margin. Agreement between methods doesn't show that they're right.", "quantities": [{"quantity": "adsorption energy, in eV", "methods_and_checks": ["Plane-wave PAW DFT, with one adsorbate in a periodic slab's cell. A learned potential proposed the poses, r²SCAN+rVV10 relaxed the best, and the other functionals took its lowest structure, which they relaxed again on metals and left as it was elsewhere, so another form may be lower in them. Each value is for the lowest structure found in which the adsorbate stays whole, counted from the clean slab and the free adsorbate, and is negative for binding. A member that reacted in every start, or in effect in its lowest structure, is missing. Reactions weren't searched for and no barrier was calculated, so a member with no remark on a lower product may be only metastable too. Members can also differ in their cell, as each one's coverage shows, and unlike surfaces in their slab's thickness and in how fully they're ended."], "members": [{"member": "ZrCl4", "note": "0.8 per nm²; Zr bonded to the surface's Cl at 2.84 Å; its class is unchecked against measurements", "r²SCAN+rVV10": -0.57, "rev-vdW-DF2": -0.47, "RPBE-D3": -0.43, "HSE06-D3": -0.8, "ωB97M-V": -0.66}, {"member": "Zr(NMe2)4", "note": "0.8 per nm²; no bond to the surface; its class is unchecked against measurements", "r²SCAN+rVV10": -0.76, "rev-vdW-DF2": -0.67, "RPBE-D3": -0.77, "HSE06-D3": -0.95, "ωB97M-V": -0.86}, {"member": "ZrCp(NMe2)3", "note": "0.8 per nm²; no bond to the surface; its class is unchecked against measurements", "r²SCAN+rVV10": -0.73, "rev-vdW-DF2": -0.64, "RPBE-D3": -0.73, "HSE06-D3": -0.91, "ωB97M-V": -0.85}], "agreement": {"margin": 0.05, "all methods": {"on_each_member's_sign": {"agree": 3, "disagree": 0}, "on_each_pair's_order": {"agree": 2, "disagree": 0, "too_close_to_tell": 1}}, "rev-vdW-DF2 against r²SCAN+rVV10": {"on_each_member's_sign": {"agree": 3, "disagree": 0}, "on_each_pair's_order": {"agree": 2, "disagree": 0, "too_close_to_tell": 1}, "mean_difference": 0.0933, "mean_absolute_difference_as_percent_of_the_mean_size": 13.6, "mean_absolute_difference_in_changes_between_members_as_percent_of_their_mean_size": 5.3}, "RPBE-D3 against r²SCAN+rVV10": {"on_each_member's_sign": {"agree": 3, "disagree": 0}, "on_each_pair's_order": {"agree": 2, "disagree": 0, "too_close_to_tell": 1}, "mean_difference": 0.0433, "mean_absolute_difference_as_percent_of_the_mean_size": 7.3, "mean_absolute_difference_in_changes_between_members_as_percent_of_their_mean_size": 78.9}, "HSE06-D3 against r²SCAN+rVV10": {"on_each_member's_sign": {"agree": 3, "disagree": 0}, "on_each_pair's_order": {"agree": 2, "disagree": 0, "too_close_to_tell": 1}, "mean_difference": -0.2, "mean_absolute_difference_as_percent_of_the_mean_size": 29.1, "mean_absolute_difference_in_changes_between_members_as_percent_of_their_mean_size": 26.3}, "ωB97M-V against r²SCAN+rVV10": {"on_each_member's_sign": {"agree": 3, "disagree": 0}, "on_each_pair's_order": {"agree": 2, "disagree": 0, "too_close_to_tell": 1}, "mean_difference": -0.103, "mean_absolute_difference_as_percent_of_the_mean_size": 15.0, "mean_absolute_difference_in_changes_between_members_as_percent_of_their_mean_size": 15.8}}}]}